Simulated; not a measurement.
{"material": "amorphous Si₆₈Mg₃₂ oxide", "family": "silicate, aluminate and oxynitride glasses", "design": {"Al": 0, "Mg": 32, "Sr": 0, "La": 0, "Y": 0, "Sc": 0, "Ta": 0, "Ti": 0, "nitrogen": 0}, "nominal_atomic_percent": {"Si": 25.37, "Mg": 11.94, "O": 62.69}, "method": "One small cell of this glass, which a learned potential quenched from the melt. r²SCAN in the DFT code relaxed the atoms without spin, in a cell whose volume the potential had set, and HSE06 was run on the result. A gap lies between a cell's highest filled and lowest empty levels at Γ, so tail and defect states count. The formation energy is from the elements' crystals and O₂ and N₂ molecules, with no correction. The quench is many orders of magnitude faster than any real melt's, and the glass has no hydrogen or pores, so a deposited film may be denser or lighter. This composition may crystallise or unmix when it is really melted.", "check_against_measurements": "None of these values has been checked against measurements.", "atoms_in_the_cell": {"Mg": 10, "O": 50, "Si": 20}, "shows_crystalline_order": false, "formation_energy_ev_per_atom": -2.906, "r2scan_gap_ev": 4.47, "hse06_gap_ev": 5.589, "relaxation": {"converged": true, "steps": 9, "energy_change_ev": -0.136, "largest_force_left_ev_per_angstrom": 0.017}, "structure_from_the_learned_potential": {"cubic_cell_side_angstrom": 10.33, "positions_angstrom": {"Mg": [[1.29, 4.38, 1.231], [4.102, 3.769, 1.166], [5.856, 0.725, 10.268], [8.456, 3.687, 6.502], [6.51, 3.715, 3.822], [7.448, 3.959, 9.365], [8.068, 9.21, 2.025], [9.657, 6.6, 1.396], [0.59, 9.392, 1.076], [9.805, 4.178, 3.833]], "O": [[9.642, 0.258, 2.136], [3.884, 5.002, 7.358], [3.864, 8.086, 1.293], [7.38, 1.75, 9.476], [1.982, 1.566, 6.446], [5.786, 4.326, 0.359], [2.649, 7.342, 3.486], [6.517, 4.038, 7.502], [9.31, 0.131, 5.035], [1.383, 5.721, 8.093], [8.091, 5.315, 0.701], [0.42, 9.374, 9.413], [9.908, 1.349, 8.526], [6.801, 9.978, 5.15], [6.616, 7.281, 4.812], [6.255, 9.516, 1.178], [6.36, 5.601, 2.718], [1.24, 7.63, 1.367], [5.901, 8.353, 7.043], [2.955, 5.506, 1.525], [1.124, 1.266, 3.908], [7.595, 2.242, 4.544], [7.91, 1.373, 6.918], [2.124, 6.252, 5.721], [0.554, 9.72, 6.971], [8.246, 9.644, 8.685], [1.565, 0.865, 1.288], [8.064, 5.009, 4.449], [0.208, 5.399, 0.043], [6.044, 6.987, 0.405], [9.048, 8.363, 0.561], [4.37, 2.39, 7.437], [4.146, 1.331, 0.39], [0.505, 5.788, 3.511], [4.937, 9.037, 9.361], [0.094, 3.011, 2.282], [3.891, 10.08, 7.155], [8.359, 7.368, 2.873], [9.169, 4.534, 8.197], [10.276, 3.151, 5.457], [8.547, 8.354, 6.258], [3.403, 7.53, 7.714], [9.514, 7.132, 8.598], [2.112, 0.895, 9.015], [0.485, 8.141, 4.871], [2.403, 3.128, 0.313], [4.131, 1.384, 5.033], [5.043, 3.824, 5.326], [2.484, 3.357, 4.586], [4.723, 3.106, 2.962]], "Si": [[0.778, 0.263, 8.339], [4.026, 2.885, 4.379], [10.228, 5.624, 8.811], [6.965, 8.491, 5.835], [2.691, 6.122, 7.226], [4.509, 8.717, 7.792], [2.686, 7.077, 1.869], [0.425, 1.418, 2.433], [5.254, 8.388, 0.538], [9.925, 9.132, 5.776], [7.449, 6.379, 3.748], [5.0, 3.862, 7.004], [1.391, 6.843, 4.39], [1.3, 2.331, 5.143], [9.302, 8.541, 9.322], [3.599, 1.225, 6.584], [6.556, 5.582, 1.045], [2.595, 1.552, 0.133], [7.881, 0.882, 5.324], [8.328, 0.949, 8.451]]}}, "structure_relaxed_by_dft": {"cubic_cell_side_angstrom": 10.33, "positions_angstrom": {"Mg": [[1.306, 4.353, 1.183], [4.098, 3.913, 1.203], [5.843, 0.673, 10.279], [8.536, 4.021, 6.44], [6.531, 3.636, 3.813], [7.482, 3.956, 9.344], [8.021, 9.187, 2.118], [9.684, 6.602, 1.446], [0.545, 9.407, 1.144], [9.893, 4.198, 3.81]], "O": [[9.594, 0.279, 2.198], [3.924, 5.057, 7.326], [3.858, 8.077, 1.256], [7.31, 1.738, 9.422], [2.002, 1.59, 6.426], [5.817, 4.307, 0.373], [2.683, 7.364, 3.493], [6.561, 4.091, 7.468], [9.354, 0.173, 5.135], [1.428, 5.791, 8.112], [8.139, 5.283, 0.71], [0.307, 9.469, 9.496], [9.751, 1.323, 8.341], [6.902, 9.82, 4.869], [6.614, 7.126, 4.892], [6.253, 9.486, 1.183], [6.426, 5.485, 2.749], [1.233, 7.659, 1.402], [5.919, 8.455, 6.967], [2.929, 5.53, 1.544], [1.09, 1.3, 3.918], [7.587, 2.144, 4.472], [7.591, 1.089, 6.878], [2.101, 6.239, 5.708], [0.57, 9.646, 7.033], [8.148, 9.596, 8.772], [1.516, 0.879, 1.301], [8.128, 4.951, 4.511], [0.253, 5.445, 0.058], [6.077, 6.952, 0.495], [9.019, 8.342, 0.648], [4.372, 2.467, 7.427], [4.08, 1.1, 0.319], [0.504, 5.84, 3.494], [5.001, 8.956, 9.341], [0.092, 3.034, 2.262], [3.933, 10.159, 7.222], [8.355, 7.32, 2.94], [9.219, 4.615, 8.195], [10.31, 3.225, 5.466], [8.567, 8.331, 6.228], [3.43, 7.581, 7.633], [9.534, 7.177, 8.65], [1.967, 0.978, 9.021], [0.503, 8.176, 4.85], [2.492, 3.111, 0.356], [4.173, 1.417, 5.05], [5.077, 3.846, 5.295], [2.497, 3.365, 4.555], [4.727, 3.088, 2.937]], "Si": [[0.673, 0.276, 8.357], [4.041, 2.902, 4.363], [10.277, 5.686, 8.837], [6.994, 8.44, 5.765], [2.714, 6.157, 7.199], [4.542, 8.749, 7.774], [2.68, 7.103, 1.872], [0.386, 1.439, 2.448], [5.272, 8.348, 0.546], [9.951, 9.135, 5.796], [7.469, 6.301, 3.792], [5.035, 3.912, 6.97], [1.413, 6.872, 4.375], [1.306, 2.36, 5.144], [9.246, 8.555, 9.408], [3.622, 1.279, 6.591], [6.612, 5.533, 1.066], [2.576, 1.524, 0.145], [7.843, 0.8, 5.273], [8.18, 0.871, 8.376]]}}, "run_times": ["a learned potential's quench at 7 K/ps in LAMMPS, 4 melts to a run, 4 runs (402 atoms): 4,264 to 4,468 s each on 4 vCPUs (AMD EPYC).", "a learned potential's quench of 6 small cells in LAMMPS (80 atoms): 235 s on 4 vCPUs (AMD EPYC).", "r²SCAN relaxation, 6 runs (78 to 80 atoms): 29 to 57 s each on 16 vCPUs (AMD EPYC, Intel Xeon).", "r²SCAN single point, 6 runs (78 to 80 atoms): 5 to 10 s each on 16 vCPUs (AMD EPYC).", "HSE06 single point, 6 runs (78 to 80 atoms): 14 to 22 s each on 16 vCPUs (AMD EPYC)."]}